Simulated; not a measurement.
{"material": "F-43m GaN(110) on Fd-3m La₂Hf₂O₇(110)", "family": "junctions of semiconductors and insulators", "design": {"substrate": "La2Hf2O7", "film": "GaN F-43m", "fit": 1}, "method": "One abrupt interface between two stoichiometric slabs in vacuum, at 0 K, with the film strained to the substrate. Indices are on the axes of each space group's standard setting. Each crystal was relaxed beforehand in r²SCAN+rVV10 in VASP. The learned potential PET-MAD ranked its faces and endings, and with D3 chose the arrangement, and but for magnetic metals and some other magnets set the film's thinning and inner displacements and each slab's far face, which DFT holds as they are. r²SCAN+rVV10 in our DFT code (PAW, 480 eV, dipole correction) relaxed up to 6 Å on each side of the interface, and the same atoms of each slab alone, for up to three pairs of endings. The values are those of the pair with the highest work of separation less the cost of its two cuts, which is the potential's less what the bare slabs gain in DFT. Band edges are those of the unstrained bulk crystals in HSE06, plus any spin–orbit shift from r²SCAN in VASP, lined up by the atoms' potentials in each slab's middle, and followed to the interface along any field there.", "check_against_measurements": {"summary": "The valence offsets were compared with published measurements on 103 pairs, whatever face was measured, and the conduction offsets on 40, many of them derived from measured gaps. They were 0.91 and 0.93 eV off (root mean square). Half of the valence offsets were within 0.38 eV, but 19 missed by over 1 eV, and the worst by 3.9 eV. Sorted afterwards, those with a face that is said to be made neutral by a partly filled plane, or with a warning of a field, did no better than predicting no change, and those with a gap of over 6 eV were about 1.2 eV off. The work and the dipole are unchecked. About a fifth of the library was added after this comparison: most of its magnets, ordered alloys and semimetals, every crystal of over 24 atoms, and those with Pr, Nd or a noble gas.", "properties": {"valence offset": {"bar": "missed, with a mean error in a change of 0.92 eV, against a bar of 0.35 and 1.76 for predicting no change", "least_change_taken_as_resolved": "0.95 eV"}, "conduction offset": {"bar": "missed, with a mean error in a change of 0.70 eV, against a bar of 0.35 and 1.42 for predicting no change", "least_change_taken_as_resolved": "0.95 eV"}}}, "known_limit": "Our DFT code often warns that a k-mesh, which is shifted off Γ, lacks the crystal's symmetry. For 107 bulk crystals with that warning, the HSE06 gaps were within 0.1 eV of VASP's. Its effect on the slabs is untested.", "warnings": ["Nothing tests how far the two crystals would react in time, or whether this interface could be grown. Other faces, endings or oxygen contents can give very different values."], "caution": "Some of these results are doubtful; see the notes after them.", "substrate": {"formula": "La2Hf2O7", "space_group": "Fd-3m", "lattice_lengths_A": [10.736, 10.736, 10.736], "face": "(110)", "cells_in_the_ending": 1, "outer_planes_before_relaxing": "O₂, LaHf at 0.3 Å, O₂ at 0.7 Å, La₂Hf₂O₆ at 2.2 Å (the cut goes through a plane of O₄, and leaves it partly filled, with O₂)", "on_the_relaxed_bare_face": "each element's outermost atom lies at a depth of 0.0 Å for O, 0.2 Å for La and 0.3 Å for Hf", "hse06_gap_eV": 5.9, "r2scan_rvv10_gap_without_spin_orbit_coupling_eV": 4.76, "spin_orbit_coupling_included": true, "bare_ionisation_energy_eV": 6.66, "bare_electron_affinity_eV": 0.76}, "film": {"formula": "GaN", "space_group": "F-43m", "lattice_lengths_A": [4.497, 4.497, 4.497], "face": "(110)", "cells_in_the_ending": 1, "outer_planes_before_relaxing": "GaN, GaN at 1.6 Å", "on_the_relaxed_bare_face": "each element's outermost atom lies at a depth of 0.0 Å for N and 0.2 Å for Ga", "note": "The lattice lengths are the unstrained crystal's, and the bare levels the strained film's.", "hse06_gap_eV": 3.0, "r2scan_rvv10_gap_without_spin_orbit_coupling_eV": 2.14, "spin_orbit_coupling_included": true, "bare_ionisation_energy_eV": 6.63, "bare_electron_affinity_eV": 3.63}, "fit": "6 cells of GaN(110) on 1 of La₂Hf₂O₇(110), with [1-1-1] along [1-10], in 81.5 Å² and 254 atoms; the film is strained by −2.5% and −2.5% in the plane and +1.6% along its normal", "values": {"valence_offset_eV": 0.84, "conduction_offset_eV": -2.06, "work_of_separation_J_per_m2": 1.03, "shortest_distance_across_A": 1.88, "interface_dipole_eV": 0.81, "alignment": "straddling (type I), with the lower conduction edge in GaN and the higher valence edge in GaN"}, "standard_errors": {}, "definitions": {"valence_offset_eV": "The film's valence edge less the substrate's.", "conduction_offset_eV": "The film's conduction edge less the substrate's.", "work_of_separation_J_per_m2": "The energy to part the interface into two relaxed slabs, with the film still strained.", "shortest_distance_across_A": "The shortest distance between an atom of the substrate and one of the film.", "interface_dipole_eV": "How far joining raises the film's levels against the substrate's, from where a common vacuum level puts them."}, "search": ["the learned potential PET-MAD, with D3's dispersion, relaxed 32 placings, and has a work of separation of 1.06 J/m² for this one", "La₂Hf₂O₇ ends, before relaxing and in one cell of its face, in O₂, LaHf at 0.3 Å, O₂ at 0.7 Å, La₂Hf₂O₆ at 2.2 Å (the cut goes through a plane of O₄, and leaves it partly filled, with O₂)", "GaN ends, before relaxing and in one cell of its face, in GaN, GaN at 1.6 Å"], "other_endings": [], "bonding": "shortest distance across 1.88 Å (Ga–O, the film's atom first); contacts within 1.17 times their covalent radii and 0.7 Å of both atoms' shortest: Ga–O 2.5 per nm² at 1.88–1.89 Å, N–Hf 1.2 per nm² at 2.22 Å, N–La 3.7 per nm² at 2.82–3.13 Å, Ga–La 1.2 per nm² at 3.09 Å", "structure": {"cell_A": [[7.592, 0.0, 0.0], [0.0, 10.736, 0.0], [0.0, 0.0, 53.76]], "symbols": "O O La Hf O O La La Hf Hf O O O O O O O O O O La La Hf Hf O O O O La La Hf Hf O O O O O O O O O O La La Hf Hf O O O O La La Hf Hf O O O O O O O O O O La La Hf Hf O O O O La La Hf Hf O O O O O O O O O O La La Hf Hf O O O O La La Hf Hf O O O O O O O O La Hf O O Ga N Ga N Ga N Ga N Ga N Ga N Ga N Ga N Ga N Ga N Ga N Ga N Ga N Ga N Ga N Ga N Ga N Ga N Ga N Ga N Ga N Ga N Ga N Ga N Ga N Ga N Ga N Ga N Ga N Ga N Ga N Ga N Ga N Ga N Ga N Ga N Ga N Ga N Ga N Ga N Ga N Ga N Ga N Ga N Ga N Ga N Ga N Ga N Ga N Ga N Ga N Ga N Ga N Ga N Ga N Ga N Ga N Ga N Ga N Ga N Ga N Ga N Ga N Ga N Ga N Ga N Ga N Ga N Ga N Ga N Ga N Ga N", "substrate_atoms": 110, "positions_from_the_learned_potential_A": [[5.9, 8.11, 7.45], [1.69, 8.11, 7.44], [3.79, 9.57, 7.65], [7.59, 9.23, 7.79], [1.48, 0.01, 8.01], [6.12, 0.01, 8.0], [1.92, 6.7, 9.42], [5.67, 6.7, 9.42], [1.8, 1.2, 9.61], [5.79, 1.2, 9.61], [3.79, 8.3, 9.47], [0.0, 5.51, 9.55], [0.0, 2.12, 9.54], [3.8, 0.72, 9.28], [0.0, 8.55, 9.6], [3.8, 5.18, 9.53], [1.58, 10.7, 11.11], [2.26, 2.7, 10.97], [5.34, 2.7, 10.97], [6.01, 10.7, 11.11], [7.59, 4.04, 11.27], [3.8, 9.26, 11.51], [7.59, 9.32, 11.5], [3.79, 4.1, 11.3], [6.01, 8.07, 11.78], [5.35, 5.36, 11.8], [2.24, 5.36, 11.79], [1.58, 8.07, 11.78], [5.69, 1.34, 13.32], [1.9, 1.34, 13.32], [5.69, 6.71, 13.32], [1.9, 6.71, 13.32], [7.59, 2.68, 13.32], [3.8, 10.74, 13.32], [3.8, 7.57, 13.32], [0.0, 5.85, 13.32], [3.8, 3.16, 13.32], [0.0, 10.26, 13.32], [5.35, 5.37, 14.88], [6.03, 8.05, 14.88], [1.56, 8.05, 14.88], [2.24, 5.37, 14.88], [3.8, 9.39, 15.22], [0.0, 4.03, 15.22], [3.8, 4.03, 15.22], [0.0, 9.39, 15.22], [2.24, 2.68, 15.56], [1.56, 10.74, 15.56], [6.03, 10.74, 15.56], [5.35, 2.68, 15.56], [1.9, 6.71, 17.11], [5.69, 6.71, 17.11], [1.9, 1.34, 17.11], [5.69, 1.34, 17.11], [3.8, 8.05, 17.11], [0.0, 5.37, 17.11], [0.0, 2.2, 17.11], [3.8, 0.48, 17.11], [0.0, 8.53, 17.11], [3.8, 4.89, 17.11], [1.56, 0.0, 18.67], [2.24, 2.68, 18.67], [5.35, 2.68, 18.67], [6.03, 0.0, 18.67], [0.0, 4.03, 19.01], [3.8, 9.39, 19.01], [0.0, 9.39, 19.01], [3.8, 4.03, 19.01], [6.03, 8.05, 19.35], [5.35, 5.37, 19.35], [2.24, 5.37, 19.35], [1.56, 8.05, 19.35], [5.65, 1.41, 20.95], [1.92, 1.39, 20.87], [5.71, 6.68, 20.9], [1.89, 6.67, 20.9], [7.59, 2.71, 20.93], [3.79, 10.7, 20.94], [3.81, 7.55, 20.89], [7.59, 5.84, 20.88], [3.82, 3.19, 20.93], [7.55, 10.3, 20.9], [5.4, 5.39, 22.5], [6.01, 8.06, 22.45], [1.53, 8.16, 22.28], [2.31, 5.38, 22.39], [3.71, 9.11, 22.75], [0.06, 4.15, 22.91], [3.82, 4.15, 22.97], [7.57, 9.34, 22.74], [2.19, 2.8, 23.13], [1.61, 0.02, 23.07], [5.96, 10.73, 23.15], [5.33, 2.7, 23.2], [2.04, 6.49, 25.54], [5.8, 6.69, 24.84], [1.75, 1.36, 24.48], [5.76, 1.27, 24.61], [3.79, 8.22, 24.89], [0.17, 5.54, 24.65], [7.53, 2.22, 24.71], [3.73, 1.15, 25.05], [0.0, 8.54, 24.64], [3.86, 5.12, 24.79], [1.31, 0.04, 25.95], [5.96, 10.5, 26.09], [3.55, 10.08, 26.54], [0.04, 9.27, 26.49], [7.15, 7.25, 26.91], [1.93, 8.52, 27.04], [0.33, 8.75, 46.07], [2.14, 8.89, 46.32], [5.28, 9.81, 44.7], [7.19, 9.8, 44.65], [0.22, 8.92, 43.02], [7.2, 7.1, 43.05], [5.28, 9.82, 41.43], [7.19, 9.8, 41.43], [0.21, 8.93, 39.82], [7.19, 7.11, 39.82], [0.21, 0.87, 38.2], [7.19, 9.8, 38.2], [0.21, 8.93, 36.59], [2.13, 8.9, 36.59], [5.28, 9.82, 34.97], [7.19, 9.8, 34.97], [0.23, 8.91, 33.38], [7.2, 7.1, 33.35], [5.3, 9.79, 31.85], [7.21, 9.8, 31.77], [0.26, 8.87, 30.21], [7.17, 7.11, 30.09], [5.45, 9.64, 28.93], [7.25, 9.83, 28.6], [0.33, 3.39, 46.07], [2.14, 3.52, 46.32], [5.28, 4.44, 44.7], [7.19, 4.43, 44.65], [0.22, 3.55, 43.02], [7.2, 1.74, 43.05], [5.28, 4.45, 41.43], [7.19, 4.43, 41.43], [0.21, 3.56, 39.82], [7.19, 1.74, 39.82], [0.21, 6.24, 38.2], [7.19, 4.43, 38.2], [0.21, 3.56, 36.59], [2.13, 3.53, 36.59], [5.28, 4.45, 34.97], [7.19, 4.43, 34.97], [0.2, 3.58, 33.35], [7.18, 1.76, 33.37], [5.26, 4.47, 31.74], [7.18, 4.43, 31.72], [0.21, 3.63, 30.05], [7.21, 1.79, 30.16], [5.4, 4.26, 28.69], [7.18, 4.45, 28.44], [2.87, 10.54, 46.07], [4.67, 10.68, 46.32], [0.22, 0.86, 44.7], [2.12, 0.85, 44.65], [2.75, 10.71, 43.02], [2.13, 8.89, 43.05], [0.21, 0.87, 41.43], [2.13, 0.85, 41.43], [2.74, 10.71, 39.82], [2.13, 8.9, 39.82], [2.74, 2.66, 38.2], [2.13, 0.85, 38.2], [2.74, 10.71, 36.59], [4.66, 10.69, 36.59], [0.21, 0.87, 34.97], [2.13, 0.85, 34.97], [2.74, 10.71, 33.38], [2.14, 8.89, 33.36], [0.22, 0.88, 31.8], [2.13, 0.85, 31.77], [2.78, 10.66, 30.21], [2.15, 8.87, 30.18], [0.42, 0.76, 28.82], [2.23, 0.79, 28.54], [2.87, 5.17, 46.07], [4.67, 5.31, 46.32], [0.22, 6.23, 44.7], [2.12, 6.22, 44.65], [2.75, 5.34, 43.02], [2.13, 3.53, 43.05], [0.21, 6.24, 41.43], [2.13, 6.22, 41.43], [2.74, 5.35, 39.82], [2.13, 3.53, 39.82], [2.74, 8.03, 38.2], [2.13, 6.22, 38.2], [2.74, 5.35, 36.59], [4.66, 5.32, 36.59], [0.21, 6.24, 34.97], [2.13, 6.22, 34.97], [2.73, 5.35, 33.35], [2.12, 3.54, 33.37], [0.21, 6.24, 31.71], [2.13, 6.19, 31.71], [2.7, 5.34, 30.02], [2.11, 3.52, 30.14], [0.17, 6.23, 28.39], [2.1, 6.11, 28.39], [5.4, 1.6, 46.07], [7.2, 1.73, 46.32], [2.75, 2.65, 44.7], [4.66, 2.64, 44.65], [5.28, 1.76, 43.02], [4.66, 10.68, 43.05], [2.74, 2.66, 41.43], [4.66, 2.64, 41.43], [5.28, 1.77, 39.82], [4.66, 10.69, 39.82], [5.28, 4.45, 38.2], [4.66, 2.64, 38.2], [5.28, 1.77, 36.59], [7.19, 1.74, 36.59], [2.74, 2.66, 34.97], [4.66, 2.64, 34.97], [5.27, 1.78, 33.36], [4.65, 10.7, 33.39], [2.74, 2.67, 31.78], [4.66, 2.65, 31.74], [5.3, 1.78, 30.13], [4.69, 10.72, 30.24], [2.9, 2.49, 28.78], [4.69, 2.58, 28.44], [5.4, 6.96, 46.07], [7.2, 7.1, 46.32], [2.75, 8.02, 44.7], [4.66, 8.01, 44.65], [5.28, 7.13, 43.02], [4.66, 5.31, 43.05], [2.74, 8.03, 41.43], [4.66, 8.01, 41.43], [5.28, 7.14, 39.82], [4.66, 5.32, 39.82], [5.28, 9.82, 38.2], [4.66, 8.01, 38.2], [5.28, 7.14, 36.59], [7.19, 7.11, 36.59], [2.74, 8.03, 34.97], [4.66, 8.01, 34.97], [5.29, 7.12, 33.36], [4.65, 5.32, 33.36], [2.77, 7.99, 31.78], [4.68, 7.98, 31.73], [5.26, 7.12, 30.05], [4.62, 5.32, 30.08], [2.71, 7.86, 28.62], [4.58, 8.1, 28.46]], "relaxed_positions_A": [[5.9, 8.11, 7.45], [1.69, 8.11, 7.44], [3.79, 9.57, 7.65], [7.59, 9.23, 7.79], [1.48, 0.01, 8.01], [6.12, 0.01, 8.0], [1.92, 6.7, 9.42], [5.67, 6.7, 9.42], [1.8, 1.2, 9.61], [5.79, 1.2, 9.61], [3.79, 8.3, 9.47], [0.0, 5.51, 9.55], [0.0, 2.12, 9.54], [3.8, 0.72, 9.28], [0.0, 8.55, 9.6], [3.8, 5.18, 9.53], [1.58, 10.7, 11.11], [2.26, 2.7, 10.97], [5.34, 2.7, 10.97], [6.01, 10.7, 11.11], [7.59, 4.04, 11.27], [3.8, 9.26, 11.51], [7.59, 9.32, 11.5], [3.79, 4.1, 11.3], [6.01, 8.07, 11.78], [5.35, 5.36, 11.8], [2.24, 5.36, 11.79], [1.58, 8.07, 11.78], [5.69, 1.34, 13.32], [1.9, 1.34, 13.32], [5.69, 6.71, 13.32], [1.9, 6.71, 13.32], [7.59, 2.68, 13.32], [3.8, 10.74, 13.32], [3.8, 7.57, 13.32], [0.0, 5.85, 13.32], [3.8, 3.16, 13.32], [0.0, 10.26, 13.32], [5.35, 5.37, 14.88], [6.03, 8.05, 14.88], [1.56, 8.05, 14.88], [2.24, 5.37, 14.88], [3.8, 9.39, 15.22], [0.0, 4.03, 15.22], [3.8, 4.03, 15.22], [0.0, 9.39, 15.22], [2.24, 2.68, 15.56], [1.56, 10.74, 15.56], [6.03, 10.74, 15.56], [5.35, 2.68, 15.56], [1.9, 6.71, 17.11], [5.69, 6.71, 17.11], [1.9, 1.34, 17.11], [5.69, 1.34, 17.11], [3.8, 8.05, 17.11], [0.0, 5.37, 17.11], [0.0, 2.2, 17.11], [3.8, 0.48, 17.11], [0.0, 8.53, 17.11], [3.8, 4.89, 17.11], [1.56, 0.0, 18.67], [2.24, 2.68, 18.67], [5.35, 2.68, 18.67], [6.03, 0.0, 18.67], [0.0, 4.03, 19.01], [3.8, 9.39, 19.01], [0.0, 9.39, 19.01], [3.8, 4.03, 19.01], [6.03, 8.05, 19.35], [5.35, 5.37, 19.35], [2.24, 5.37, 19.35], [1.56, 8.05, 19.35], [5.65, 1.4, 20.92], [1.92, 1.4, 20.86], [5.71, 6.68, 20.89], [1.89, 6.67, 20.9], [7.59, 2.7, 20.93], [3.79, 10.71, 20.94], [3.8, 7.54, 20.9], [7.59, 5.84, 20.89], [3.81, 3.21, 20.95], [7.55, 10.29, 20.91], [5.38, 5.39, 22.5], [6.02, 8.06, 22.45], [1.53, 8.14, 22.32], [2.29, 5.4, 22.44], [3.73, 9.14, 22.72], [0.03, 4.12, 22.9], [3.81, 4.14, 22.96], [7.58, 9.34, 22.74], [2.18, 2.79, 23.14], [1.6, 0.02, 23.08], [5.96, 10.72, 23.18], [5.33, 2.7, 23.22], [2.01, 6.55, 25.33], [5.78, 6.71, 24.8], [1.74, 1.35, 24.49], [5.75, 1.27, 24.62], [3.79, 8.26, 24.87], [0.13, 5.54, 24.63], [7.53, 2.21, 24.73], [3.71, 1.15, 25.04], [0.01, 8.54, 24.65], [3.84, 5.13, 24.8], [1.29, 0.05, 25.97], [5.94, 10.52, 26.15], [3.54, 10.06, 26.53], [0.03, 9.26, 26.5], [7.12, 7.25, 26.93], [1.91, 8.5, 27.04], [0.35, 8.75, 46.1], [2.15, 8.88, 46.34], [5.29, 9.8, 44.72], [7.2, 9.79, 44.68], [0.23, 8.91, 43.05], [7.21, 7.1, 43.07], [5.29, 9.81, 41.46], [7.2, 9.79, 41.46], [0.23, 8.92, 39.84], [7.2, 7.11, 39.84], [0.23, 0.87, 38.23], [7.2, 9.79, 38.23], [0.23, 8.92, 36.61], [2.14, 8.89, 36.61], [5.29, 9.81, 35.0], [7.2, 9.79, 35.0], [0.24, 8.91, 33.4], [7.21, 7.1, 33.37], [5.31, 9.79, 31.85], [7.22, 9.79, 31.8], [0.28, 8.86, 30.21], [7.18, 7.11, 30.1], [5.47, 9.66, 28.91], [7.27, 9.83, 28.62], [0.35, 3.38, 46.1], [2.15, 3.51, 46.34], [5.29, 4.43, 44.72], [7.2, 4.42, 44.68], [0.23, 3.54, 43.05], [7.21, 1.73, 43.07], [5.29, 4.45, 41.46], [7.2, 4.42, 41.46], [0.23, 3.55, 39.84], [7.2, 1.74, 39.84], [0.23, 6.23, 38.23], [7.2, 4.42, 38.23], [0.23, 3.55, 36.61], [2.14, 3.53, 36.61], [5.29, 4.45, 35.0], [7.2, 4.42, 35.0], [0.21, 3.57, 33.37], [7.2, 1.75, 33.39], [5.27, 4.48, 31.76], [7.19, 4.43, 31.75], [0.22, 3.62, 30.08], [7.23, 1.78, 30.17], [5.42, 4.27, 28.7], [7.21, 4.43, 28.47], [2.88, 10.54, 46.1], [4.68, 10.67, 46.34], [0.23, 0.86, 44.72], [2.14, 0.84, 44.68], [2.76, 10.7, 43.05], [2.14, 8.89, 43.07], [0.23, 0.87, 41.46], [2.14, 0.84, 41.46], [2.76, 10.71, 39.84], [2.14, 8.89, 39.84], [2.76, 2.66, 38.23], [2.14, 0.84, 38.23], [2.76, 10.71, 36.61], [4.67, 10.68, 36.61], [0.23, 0.87, 35.0], [2.14, 0.84, 35.0], [2.76, 10.7, 33.4], [2.15, 8.88, 33.39], [0.23, 0.88, 31.81], [2.15, 0.84, 31.79], [2.79, 10.65, 30.21], [2.16, 8.86, 30.19], [0.42, 0.78, 28.78], [2.25, 0.79, 28.56], [2.88, 5.17, 46.1], [4.68, 5.3, 46.34], [0.23, 6.22, 44.72], [2.14, 6.21, 44.68], [2.76, 5.33, 43.05], [2.14, 3.52, 43.07], [0.23, 6.23, 41.46], [2.14, 6.21, 41.46], [2.76, 5.34, 39.84], [2.14, 3.53, 39.84], [2.76, 8.02, 38.23], [2.14, 6.21, 38.23], [2.76, 5.34, 36.61], [4.67, 5.32, 36.61], [0.23, 6.23, 35.0], [2.14, 6.21, 35.0], [2.74, 5.34, 33.37], [2.13, 3.53, 33.39], [0.21, 6.24, 31.72], [2.13, 6.19, 31.74], [2.71, 5.33, 30.05], [2.13, 3.51, 30.17], [0.19, 6.23, 28.38], [2.11, 6.1, 28.43], [5.41, 1.59, 46.1], [7.21, 1.72, 46.34], [2.76, 2.65, 44.72], [4.67, 2.63, 44.68], [5.29, 1.75, 43.05], [4.68, 10.68, 43.07], [2.76, 2.66, 41.46], [4.67, 2.63, 41.46], [5.29, 1.76, 39.84], [4.67, 10.68, 39.84], [5.29, 4.45, 38.23], [4.67, 2.63, 38.23], [5.29, 1.76, 36.61], [7.2, 1.74, 36.61], [2.76, 2.66, 35.0], [4.67, 2.63, 35.0], [5.28, 1.78, 33.38], [4.67, 10.7, 33.4], [2.75, 2.66, 31.8], [4.67, 2.65, 31.77], [5.32, 1.78, 30.15], [4.7, 10.72, 30.25], [2.91, 2.5, 28.79], [4.71, 2.58, 28.48], [5.41, 6.96, 46.1], [7.21, 7.09, 46.34], [2.76, 8.01, 44.72], [4.67, 8.0, 44.68], [5.29, 7.12, 43.05], [4.68, 5.31, 43.07], [2.76, 8.02, 41.46], [4.67, 8.0, 41.46], [5.29, 7.13, 39.84], [4.67, 5.32, 39.84], [5.29, 9.81, 38.23], [4.67, 8.0, 38.23], [5.29, 7.13, 36.61], [7.2, 7.11, 36.61], [2.76, 8.02, 35.0], [4.67, 8.0, 35.0], [5.3, 7.12, 33.38], [4.66, 5.32, 33.38], [2.78, 7.98, 31.79], [4.69, 7.98, 31.76], [5.27, 7.13, 30.05], [4.64, 5.33, 30.11], [2.71, 7.84, 28.61], [4.59, 8.12, 28.48]], "largest_force_eV_per_A": 0.074}, "notes_on_the_results": {"warnings": ["La₂Hf₂O₇'s bare levels, and so the dipole, are those of its partly filled plane, and may be far from a real surface's. So may the line-up, where the crystals hardly bond.", "The joined cell has rearranged, moving an atom of O in La₂Hf₂O₇ by 1.4 Å, and another search could end elsewhere."]}, "run_times": ["structure search with the learned potential PET-MAD and D3 (254 atoms): 663 s on 16 vCPUs (AMD EPYC).", "r²SCAN+rVV10 potentials and edges of a bulk crystal in our DFT code, 2 runs (2 to 22 atoms): 6 to 9 s each on 16 vCPUs (AMD EPYC).", "HSE06 band edges of a bulk crystal in our DFT code (22 atoms): 20 s on 60 vCPUs (AMD EPYC).", "HSE06 band edges of a bulk crystal in our DFT code (2 atoms): 4 s on 16 vCPUs (AMD EPYC).", "r²SCAN+rVV10 relaxation of a slab in our DFT code, 3 runs (110 to 254 atoms): 87 to 1,219 s each on 16 vCPUs (AMD EPYC, Intel Xeon).", "r²SCAN+rVV10 single point of a slab in our DFT code, 3 runs (110 to 254 atoms): 81 to 482 s each on 16 vCPUs (AMD EPYC, Intel Xeon)."]}